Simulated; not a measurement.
{"material": "amorphous Al₇₂Si₂₈ oxide", "family": "silicate, aluminate and oxynitride glasses", "design": {"Al": 72, "Mg": 0, "Sr": 0, "La": 0, "Y": 0, "Sc": 0, "Ta": 0, "Ti": 0, "nitrogen": 0}, "nominal_atomic_percent": {"Al": 27.27, "Si": 10.61, "O": 62.12}, "method": "One small cell of this glass, which a learned potential quenched from the melt. r²SCAN in the DFT code relaxed the atoms without spin, in a cell whose volume the potential had set, and HSE06 was run on the result. A gap lies between a cell's highest filled and lowest empty levels at Γ, so tail and defect states count. The formation energy is from the elements' crystals and O₂ and N₂ molecules, with no correction. The quench is many orders of magnitude faster than any real melt's, and the glass has no hydrogen or pores, so a deposited film may be denser or lighter. This composition may crystallise or unmix when it is really melted.", "check_against_measurements": "None of these values has been checked against measurements.", "atoms_in_the_cell": {"Al": 22, "O": 51, "Si": 9}, "shows_crystalline_order": false, "formation_energy_ev_per_atom": -3.042, "r2scan_gap_ev": 4.442, "hse06_gap_ev": 5.546, "relaxation": {"converged": true, "steps": 6, "energy_change_ev": -0.059, "largest_force_left_ev_per_angstrom": 0.019}, "structure_from_the_learned_potential": {"cubic_cell_side_angstrom": 10.05, "positions_angstrom": {"Al": [[7.52, 1.219, 9.348], [2.376, 6.511, 1.896], [9.617, 7.749, 5.038], [9.569, 9.086, 7.977], [3.864, 4.984, 7.205], [2.601, 9.995, 7.954], [0.41, 4.957, 3.938], [2.447, 2.394, 6.114], [5.805, 5.66, 4.378], [5.133, 6.95, 9.307], [5.451, 5.068, 1.72], [5.682, 3.867, 9.284], [6.966, 4.72, 6.574], [6.977, 7.832, 6.74], [5.852, 0.845, 2.11], [1.322, 1.946, 2.202], [4.946, 8.799, 4.58], [0.716, 5.025, 6.686], [5.259, 9.885, 9.722], [4.616, 7.936, 2.173], [7.956, 6.846, 9.785], [5.143, 0.493, 6.945]], "O": [[9.514, 5.683, 2.709], [8.695, 5.27, 9.9], [5.894, 1.594, 5.802], [0.355, 2.908, 3.373], [0.846, 5.966, 8.098], [9.388, 7.805, 9.188], [5.798, 8.998, 6.114], [0.151, 1.528, 0.959], [8.478, 4.583, 7.406], [1.971, 0.566, 2.977], [4.082, 6.254, 1.516], [1.693, 1.097, 8.852], [4.066, 5.33, 5.437], [4.162, 9.434, 8.393], [3.403, 1.094, 6.798], [5.097, 8.296, 0.468], [6.846, 0.472, 0.707], [8.24, 7.529, 4.006], [5.123, 7.231, 3.805], [0.748, 8.762, 4.347], [0.878, 1.616, 5.825], [4.433, 1.003, 0.855], [7.869, 7.435, 1.351], [2.928, 3.049, 4.56], [6.74, 3.961, 5.018], [6.681, 6.316, 5.895], [7.389, 3.013, 9.254], [5.573, 4.34, 7.558], [8.395, 1.905, 4.973], [6.768, 7.459, 8.494], [3.9, 6.335, 8.277], [9.989, 3.094, 8.892], [6.437, 1.996, 3.213], [6.002, 5.523, 10.039], [2.592, 2.89, 1.414], [10.012, 3.97, 5.433], [4.736, 4.544, 3.289], [2.293, 4.055, 6.92], [2.138, 5.289, 3.326], [6.255, 0.609, 8.349], [3.292, 9.2, 4.889], [5.268, 9.489, 2.949], [1.313, 8.645, 8.125], [9.129, 0.616, 8.745], [1.535, 6.922, 0.439], [0.45, 6.237, 5.353], [4.082, 3.003, 9.095], [6.84, 5.584, 2.801], [5.285, 3.405, 1.06], [8.729, 8.42, 6.564], [2.754, 8.117, 2.598]], "Si": [[2.145, 9.231, 3.74], [8.162, 6.598, 2.682], [0.328, 1.612, 9.44], [0.917, 7.207, 9.059], [3.402, 4.502, 4.154], [3.91, 2.56, 0.59], [8.692, 4.043, 8.921], [9.911, 2.415, 4.886], [6.807, 2.32, 4.728]]}}, "structure_relaxed_by_dft": {"cubic_cell_side_angstrom": 10.05, "positions_angstrom": {"Al": [[7.522, 1.207, 9.373], [2.388, 6.509, 1.898], [9.62, 7.772, 5.027], [9.554, 9.063, 8.002], [3.858, 4.988, 7.213], [2.601, 9.991, 7.952], [0.409, 4.957, 3.925], [2.447, 2.389, 6.094], [5.792, 5.671, 4.378], [5.122, 6.941, 9.319], [5.46, 5.066, 1.723], [5.678, 3.86, 9.29], [6.948, 4.72, 6.581], [6.971, 7.835, 6.737], [5.853, 0.847, 2.123], [1.319, 1.949, 2.201], [4.926, 8.803, 4.584], [0.747, 5.05, 6.657], [5.262, 9.887, 9.732], [4.606, 7.941, 2.176], [7.935, 6.802, 9.795], [5.141, 0.489, 6.959]], "O": [[9.52, 5.702, 2.705], [8.729, 5.246, 9.91], [5.888, 1.606, 5.821], [0.356, 2.908, 3.374], [0.875, 5.967, 8.082], [9.386, 7.769, 9.194], [5.786, 8.997, 6.113], [0.138, 1.546, 0.953], [8.454, 4.58, 7.414], [2.006, 0.574, 2.948], [4.095, 6.259, 1.497], [1.713, 1.098, 8.871], [4.07, 5.322, 5.444], [4.167, 9.44, 8.392], [3.397, 1.091, 6.799], [5.1, 8.292, 0.468], [6.846, 0.451, 0.723], [8.236, 7.544, 4.002], [5.102, 7.237, 3.814], [0.726, 8.804, 4.325], [0.88, 1.609, 5.808], [4.432, 1.006, 0.86], [7.871, 7.43, 1.344], [2.945, 3.035, 4.546], [6.728, 3.966, 5.022], [6.668, 6.314, 5.9], [7.391, 3.004, 9.266], [5.56, 4.341, 7.568], [8.394, 1.915, 4.975], [6.766, 7.447, 8.491], [3.894, 6.334, 8.288], [9.994, 3.075, 8.855], [6.425, 2.002, 3.226], [6.041, 5.53, 10.042], [2.577, 2.885, 1.38], [10.029, 3.98, 5.43], [4.738, 4.55, 3.287], [2.3, 4.05, 6.905], [2.146, 5.285, 3.324], [6.258, 0.605, 8.367], [3.275, 9.215, 4.887], [5.248, 9.493, 2.955], [1.296, 8.648, 8.125], [9.137, 0.603, 8.766], [1.549, 6.915, 0.435], [0.457, 6.255, 5.332], [4.096, 2.978, 9.084], [6.841, 5.605, 2.812], [5.275, 3.421, 1.044], [8.729, 8.416, 6.571], [2.753, 8.113, 2.599]], "Si": [[2.142, 9.242, 3.728], [8.169, 6.61, 2.684], [0.343, 1.611, 9.441], [0.915, 7.191, 9.063], [3.406, 4.498, 4.161], [3.91, 2.554, 0.583], [8.694, 4.031, 8.918], [9.91, 2.432, 4.885], [6.805, 2.327, 4.74]]}}, "run_times": ["a learned potential's quench at 7 K/ps in LAMMPS, 4 melts to a run, 4 runs (399 to 401 atoms): 3,565 to 3,645 s each on 4 vCPUs (AMD EPYC).", "a learned potential's quench of 6 small cells in LAMMPS (79 atoms): 213 s on 4 vCPUs (AMD EPYC).", "r²SCAN relaxation, 6 runs (79 to 82 atoms): 22 to 39 s each on 16 vCPUs (AMD EPYC, Intel Xeon).", "r²SCAN single point, 6 runs (79 to 82 atoms): 5 to 6 s each on 16 vCPUs (AMD EPYC, Intel Xeon).", "HSE06 single point, 6 runs (79 to 82 atoms): 10 to 30 s each on 16 vCPUs (AMD EPYC, Intel Xeon)."]}